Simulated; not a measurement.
{"series": "Thermal ALD from Ti(N(CH3)2)2Cl2 and SiH4 and then H2", "what_changes": "the film or its face", "about": "These values are gathered from the members' own records, and the series may have further members that aren't given here. A pair of members is compared in the methods that have both. The methods disagree on it if two put it in opposite orders, each by more than any stated margin, and it's otherwise too close to tell if one is within that margin. Signs are counted likewise. A percentage is null where the mean size is within the margin. Agreement between methods doesn't show that they're right.", "quantities": [{"quantity": "the lowest temperature at which the film grows, limited or not, in K", "methods_and_checks": ["Our own mean-field simulations of thermal ALD on one face of the film, every 25 °C from 50 to 650 °C, with rate constants from plane-wave DFT: rev-vdW-DF2's structures and vibrations, and each functional's single points. Doses are 10 Pa of the precursor for 2 s and 100 Pa of each co-reactant for 10 s. optB88-vdW is close kin to rev-vdW-DF2, and RPBE has no dispersion, which can give a molecule a false barrier to landing. The model has only the film's own surface and buries free carbon only where a quantity says so, so it can miss the decomposition that ends a real window. It assumes that by-products never return, so that an uphill cycle can run, that a dose of Si or B limits itself, and that just one layer of a compound film can react in a cycle, and mixes freely. It also assumes that H and a co-reactant's own species don't crowd the precursor's, though in DFT's layers they do. Many windows rest on that, so a note gives rev-vdW-DF2's value with shared crowding where it differs. Each cycle has its own list of steps, whose choice can change a carbon-bearing precursor's growth hundreds of times, and decide whether there is any. A full layer can jam, since a step's products need their whole size in it, which can give a false lack of growth. Growth can be very sensitive to those sizes: making one residue 7% smaller cut one cycle's a hundredfold, and giving fragments that differ only in H their own sizes, in place of one, moved some onsets by over 200 K, in several functionals alike. Growth counts as the film's where it's near its composition, the precursor doesn't go on depositing with its residues, and no one foreign solid stays favoured, with over one atom a nm² of its foreign elements on the face, through all the doses (in unlimited growth, the precursor's) of the last cycle, or of most of the last ones where they swing. One usually is after some dose, so a real film may be impure. Growth doesn't count as self-limited where a longer dose of the precursor, or of a co-reactant with Al or Zn, was found to raise the deposit steeply, to several layers. All four functionals put every checked deposition from a halide, a carbonyl or RuO4 too far uphill, by about half of its enthalpy's mean size, so a lack of growth, or etching, may be false even where they agree. This model missed our pass mark against published processes (70% of each outcome right, and temperatures within 50 K, better than guessing their median and 75% in order). So did an earlier version, whose cases guided its changes. It ran at its own doses, on flat faces, and is fitted to no case, but wasn't built blind to any. Growth counted, self-limited or not, at any temperature that the paper tried, unless one foreign solid stayed favoured. The figures are rev-vdW-DF2's. Its new cases are too few for a pass. Of 6 processes that grew the metal, it grew it in 3, but all of those are just old cases with one more dose. In 6 that grew an oxide or a nitride, it grew no metal, but nothing else either. For 7 precursors, its temperatures of decomposition were a mean 219 K from the published ones (42% of the absolute temperature; +162 K with its sign), or 120 K (23%; +40 K) if their carbon can become graphite, against 85 K for guessing their median. Many of the published ones are only upper bounds, and one is disputed. On the old cases, which are no test of the changes, it grew the metal in 19 of the 24 that did (RPBE in 4, and rev-vdW-DF2 in 2 if every adsorbate crowds every other), and wrongly in 3 of the 11 that didn't. It was off by 78 K (16%; +58 K) in 18 lowest reported temperatures of growth, against 47 K for guessing, and by 267 K (50%; +255 K) in 8 of decomposition, or 126 K (24%; +37 K) with graphite, against 86 K. Temperatures outside 50 to 650 °C count as those ends, and without graphite 9 of the 15 precursors didn't decompose below 650 °C. Most of the processes that grew the metal burn the ligands of Ru, Rh or Ir, and none confirms the model's growth from a chloride, or of a silicide or an aluminide. The model also missed our pass mark on published processes for Co, Cu, Ni, Pt, W and four nitrides, with no silicide or aluminide among them. They were listed beforehand, but the model was then changed after runs on closely related cycles, and a few weren't calculated. In rev-vdW-DF2 it grew the metal in 13 of 15 that did (7 if every adsorbate crowds every other, and 4 in RPBE), though two of those were only a Cu precursor's own decomposition. The count stayed at 13 until more of nitrogen's steps were added, which made it 14, but that came after these results had been seen, so the gain is no test. It grew the metal in just 2 of 12 more that had been set aside as poorer tests. It grew a conducting nitride in 2 of 10 that did, and only from 450 °C. Of 28 that gave an oxide, another nitride or nothing, it wrongly grew the conductor in 11 (4 with that crowding), and nothing in 14. With O₂ or O₃ as the only co-reactant, all 12 processes of Co, Cu, Ni and W really gave oxides, but it gave the metal in 7. It was off by a mean 122 K (23% of the absolute temperature; +89 K with its sign) in 11 lowest reported temperatures of growth, most of all on the nitrides, against 79 K for guessing their median. In 11 temperatures of decomposition, many only bounds and none on Cu or Ni, it was off by 264 K (51%; +264 K), or 135 K (26%; +84 K) with graphite, against 66 K. Those figures count as 650 °C the 2 that didn't grow below that, and the 7 that didn't decompose (1 with graphite)."], "members": [{"member": "C49-TiSi₂(021)", "note": "None up to 923 K in rev-vdW-DF2, r²SCAN+rVV10, optB88-vdW and RPBE. Any metal from the precursor by itself grows at this compound face's rates, though it would soon cover the face, so such growth may be false. The precursor's carbon has no sink in the model's main runs, so any that stays shuts the face, and limits the growth by assumption. A lack of deposition by the precursor alone, or a window's upper end, is therefore no sign that it's stable. In the other limit, if its carbon can also become graphite with no barrier, which may be too easy, the precursor alone first goes on depositing at 175 °C in rev-vdW-DF2. Only bare C atoms and chains become graphite, so any other fragments can jam the face, and delay that by over 100 K. "}, {"member": "C54-TiSi₂(111)", "note": "None up to 923 K in rev-vdW-DF2, r²SCAN+rVV10, optB88-vdW and RPBE. Any metal from the precursor by itself grows at this compound face's rates, though it would soon cover the face, so such growth may be false. The precursor's carbon has no sink in the model's main runs, so any that stays shuts the face, and limits the growth by assumption. A lack of deposition by the precursor alone, or a window's upper end, is therefore no sign that it's stable. In the other limit, if its carbon can also become graphite with no barrier, which may be too easy, the precursor alone first goes on depositing at 225 °C in rev-vdW-DF2. Only bare C atoms and chains become graphite, so any other fragments can jam the face, and delay that by over 100 K. Near or below the simulated amounts of N* and Si*, DFT's layers rebuild the face or react, so their saturation is unsure, and a real face may go on reacting."}, {"member": "C54-TiSi₂(131)", "note": "None up to 923 K in rev-vdW-DF2, r²SCAN+rVV10 and optB88-vdW. The cycles already deposit from 623 K in rev-vdW-DF2 (solid Si3N4), 673 K in r²SCAN+rVV10 (solid Si3N4) and 673 K in optB88-vdW (solid Si3N4), and only the favouring of that solid keeps this from counting. How much of it would form wasn't calculated. Any metal from the precursor by itself grows at this compound face's rates, though it would soon cover the face, so such growth may be false. The precursor's carbon has no sink in the model's main runs, so any that stays shuts the face, and limits the growth by assumption. A lack of deposition by the precursor alone, or a window's upper end, is therefore no sign that it's stable. In the other limit, if its carbon can also become graphite with no barrier, which may be too easy, the precursor alone first goes on depositing at 500 °C in rev-vdW-DF2. Only bare C atoms and chains become graphite, so any other fragments can jam the face, and delay that by over 100 K. Near or below the simulated amounts of N* and Si*, DFT's layers rebuild the face or react, so their saturation is unsure, and a real face may go on reacting.", "RPBE": 748.0}, {"member": "Ti₅Si₃(0001)", "note": "None up to 923 K in rev-vdW-DF2, r²SCAN+rVV10 and optB88-vdW. With shared crowding, 548 K. Any metal from the precursor by itself grows at this compound face's rates, though it would soon cover the face, so such growth may be false. The precursor's carbon has no sink in the model's main runs, so any that stays shuts the face, and limits the growth by assumption. A lack of deposition by the precursor alone, or a window's upper end, is therefore no sign that it's stable. In the other limit, if its carbon can also become graphite with no barrier, which may be too easy, the precursor alone first goes on depositing at 300 °C in rev-vdW-DF2. Only bare C atoms and chains become graphite, so any other fragments can jam the face, and delay that by over 100 K. At 275 °C in r²SCAN+rVV10 the cycles don't settle, but swing, and their mean is given. Such swings need the model's uniform layer, and may not be real.", "RPBE": 473.0}]}, {"quantity": "the lowest temperature at which the precursor by itself goes on depositing its metal, or a carbide, nitride, oxide or phosphide of it, in K", "methods_and_checks": ["Our own mean-field simulations of thermal ALD on one face of the film, every 25 °C from 50 to 650 °C, with rate constants from plane-wave DFT: rev-vdW-DF2's structures and vibrations, and each functional's single points. Doses are 10 Pa of the precursor for 2 s and 100 Pa of each co-reactant for 10 s. optB88-vdW is close kin to rev-vdW-DF2, and RPBE has no dispersion, which can give a molecule a false barrier to landing. The model has only the film's own surface and buries free carbon only where a quantity says so, so it can miss the decomposition that ends a real window. It assumes that by-products never return, so that an uphill cycle can run, that a dose of Si or B limits itself, and that just one layer of a compound film can react in a cycle, and mixes freely. It also assumes that H and a co-reactant's own species don't crowd the precursor's, though in DFT's layers they do. Many windows rest on that, so a note gives rev-vdW-DF2's value with shared crowding where it differs. Each cycle has its own list of steps, whose choice can change a carbon-bearing precursor's growth hundreds of times, and decide whether there is any. A full layer can jam, since a step's products need their whole size in it, which can give a false lack of growth. Growth can be very sensitive to those sizes: making one residue 7% smaller cut one cycle's a hundredfold, and giving fragments that differ only in H their own sizes, in place of one, moved some onsets by over 200 K, in several functionals alike. Growth counts as the film's where it's near its composition, the precursor doesn't go on depositing with its residues, and no one foreign solid stays favoured, with over one atom a nm² of its foreign elements on the face, through all the doses (in unlimited growth, the precursor's) of the last cycle, or of most of the last ones where they swing. One usually is after some dose, so a real film may be impure. Growth doesn't count as self-limited where a longer dose of the precursor, or of a co-reactant with Al or Zn, was found to raise the deposit steeply, to several layers. All four functionals put every checked deposition from a halide, a carbonyl or RuO4 too far uphill, by about half of its enthalpy's mean size, so a lack of growth, or etching, may be false even where they agree. This model missed our pass mark against published processes (70% of each outcome right, and temperatures within 50 K, better than guessing their median and 75% in order). So did an earlier version, whose cases guided its changes. It ran at its own doses, on flat faces, and is fitted to no case, but wasn't built blind to any. Growth counted, self-limited or not, at any temperature that the paper tried, unless one foreign solid stayed favoured. The figures are rev-vdW-DF2's. Its new cases are too few for a pass. Of 6 processes that grew the metal, it grew it in 3, but all of those are just old cases with one more dose. In 6 that grew an oxide or a nitride, it grew no metal, but nothing else either. For 7 precursors, its temperatures of decomposition were a mean 219 K from the published ones (42% of the absolute temperature; +162 K with its sign), or 120 K (23%; +40 K) if their carbon can become graphite, against 85 K for guessing their median. Many of the published ones are only upper bounds, and one is disputed. On the old cases, which are no test of the changes, it grew the metal in 19 of the 24 that did (RPBE in 4, and rev-vdW-DF2 in 2 if every adsorbate crowds every other), and wrongly in 3 of the 11 that didn't. It was off by 78 K (16%; +58 K) in 18 lowest reported temperatures of growth, against 47 K for guessing, and by 267 K (50%; +255 K) in 8 of decomposition, or 126 K (24%; +37 K) with graphite, against 86 K. Temperatures outside 50 to 650 °C count as those ends, and without graphite 9 of the 15 precursors didn't decompose below 650 °C. Most of the processes that grew the metal burn the ligands of Ru, Rh or Ir, and none confirms the model's growth from a chloride, or of a silicide or an aluminide. The model also missed our pass mark on published processes for Co, Cu, Ni, Pt, W and four nitrides, with no silicide or aluminide among them. They were listed beforehand, but the model was then changed after runs on closely related cycles, and a few weren't calculated. In rev-vdW-DF2 it grew the metal in 13 of 15 that did (7 if every adsorbate crowds every other, and 4 in RPBE), though two of those were only a Cu precursor's own decomposition. The count stayed at 13 until more of nitrogen's steps were added, which made it 14, but that came after these results had been seen, so the gain is no test. It grew the metal in just 2 of 12 more that had been set aside as poorer tests. It grew a conducting nitride in 2 of 10 that did, and only from 450 °C. Of 28 that gave an oxide, another nitride or nothing, it wrongly grew the conductor in 11 (4 with that crowding), and nothing in 14. With O₂ or O₃ as the only co-reactant, all 12 processes of Co, Cu, Ni and W really gave oxides, but it gave the metal in 7. It was off by a mean 122 K (23% of the absolute temperature; +89 K with its sign) in 11 lowest reported temperatures of growth, most of all on the nitrides, against 79 K for guessing their median. In 11 temperatures of decomposition, many only bounds and none on Cu or Ni, it was off by 264 K (51%; +264 K), or 135 K (26%; +84 K) with graphite, against 66 K. Those figures count as 650 °C the 2 that didn't grow below that, and the 7 that didn't decompose (1 with graphite)."], "members": [{"member": "C49-TiSi₂(021)", "note": "No temperature can be given in RPBE. With shared crowding, 798 K. Any metal from the precursor by itself grows at this compound face's rates, though it would soon cover the face, so such growth may be false. The precursor's carbon has no sink in the model's main runs, so any that stays shuts the face, and limits the growth by assumption. A lack of deposition by the precursor alone, or a window's upper end, is therefore no sign that it's stable. In the other limit, if its carbon can also become graphite with no barrier, which may be too easy, the precursor alone first goes on depositing at 175 °C in rev-vdW-DF2. Only bare C atoms and chains become graphite, so any other fragments can jam the face, and delay that by over 100 K.", "rev-vdW-DF2": 548.0, "r²SCAN+rVV10": 598.0, "optB88-vdW": 548.0}, {"member": "C54-TiSi₂(111)", "note": "No temperature can be given in RPBE. Any metal from the precursor by itself grows at this compound face's rates, though it would soon cover the face, so such growth may be false. The precursor's carbon has no sink in the model's main runs, so any that stays shuts the face, and limits the growth by assumption. A lack of deposition by the precursor alone, or a window's upper end, is therefore no sign that it's stable. In the other limit, if its carbon can also become graphite with no barrier, which may be too easy, the precursor alone first goes on depositing at 225 °C in rev-vdW-DF2. Only bare C atoms and chains become graphite, so any other fragments can jam the face, and delay that by over 100 K. Near or below the simulated amounts of N*, DFT's layers rebuild the face or react, so their saturation is unsure, and a real face may go on reacting.", "rev-vdW-DF2": 523.0, "r²SCAN+rVV10": 573.0, "optB88-vdW": 548.0}, {"member": "C54-TiSi₂(131)", "note": "No temperature can be given in RPBE. With shared crowding, 823 K. Any metal from the precursor by itself grows at this compound face's rates, though it would soon cover the face, so such growth may be false. The precursor's carbon has no sink in the model's main runs, so any that stays shuts the face, and limits the growth by assumption. A lack of deposition by the precursor alone, or a window's upper end, is therefore no sign that it's stable. In the other limit, if its carbon can also become graphite with no barrier, which may be too easy, the precursor alone first goes on depositing at 500 °C in rev-vdW-DF2. Only bare C atoms and chains become graphite, so any other fragments can jam the face, and delay that by over 100 K. Near or below the simulated amounts of N*, DFT's layers rebuild the face or react, so their saturation is unsure, and a real face may go on reacting.", "rev-vdW-DF2": 773.0, "r²SCAN+rVV10": 848.0, "optB88-vdW": 823.0}, {"member": "Ti₅Si₃(0001)", "note": "With shared crowding, 598 K. Any metal from the precursor by itself grows at this compound face's rates, though it would soon cover the face, so such growth may be false. The precursor's carbon has no sink in the model's main runs, so any that stays shuts the face, and limits the growth by assumption. A lack of deposition by the precursor alone, or a window's upper end, is therefore no sign that it's stable. In the other limit, if its carbon can also become graphite with no barrier, which may be too easy, the precursor alone first goes on depositing at 300 °C in rev-vdW-DF2. Only bare C atoms and chains become graphite, so any other fragments can jam the face, and delay that by over 100 K.", "rev-vdW-DF2": 573.0, "r²SCAN+rVV10": 623.0, "optB88-vdW": 598.0, "RPBE": 673.0}], "agreement": {"all methods but RPBE": {"on_each_member's_sign": {"agree": 4, "disagree": 0}, "on_each_pair's_order": {"agree": 4, "disagree": 0, "too_close_to_tell": 2}}, "all methods": {"on_each_member's_sign": {"agree": 4, "disagree": 0}, "on_each_pair's_order": {"agree": 4, "disagree": 0, "too_close_to_tell": 2}}, "r²SCAN+rVV10 against rev-vdW-DF2": {"on_each_member's_sign": {"agree": 4, "disagree": 0}, "on_each_pair's_order": {"agree": 4, "disagree": 0, "too_close_to_tell": 2}, "mean_difference": 56.2, "mean_absolute_difference_as_percent_of_the_mean_size": 9.3, "mean_absolute_difference_in_changes_between_members_as_percent_of_their_mean_size": 9.7}, "optB88-vdW against rev-vdW-DF2": {"on_each_member's_sign": {"agree": 4, "disagree": 0}, "on_each_pair's_order": {"agree": 4, "disagree": 0, "too_close_to_tell": 2}, "mean_absolute_difference_as_percent_of_the_mean_size": 4.1, "mean_absolute_difference_in_changes_between_members_as_percent_of_their_mean_size": 19.4}}}, {"quantity": "the lowest temperature at which one dose of the precursor by itself leaves a C atom a nm² in broken ligands, in K", "methods_and_checks": ["Our own mean-field simulations of thermal ALD on one face of the film, every 25 °C from 50 to 650 °C, with rate constants from plane-wave DFT: rev-vdW-DF2's structures and vibrations, and each functional's single points. Doses are 10 Pa of the precursor for 2 s and 100 Pa of each co-reactant for 10 s. optB88-vdW is close kin to rev-vdW-DF2, and RPBE has no dispersion, which can give a molecule a false barrier to landing. The model has only the film's own surface and buries free carbon only where a quantity says so, so it can miss the decomposition that ends a real window. It assumes that by-products never return, so that an uphill cycle can run, that a dose of Si or B limits itself, and that just one layer of a compound film can react in a cycle, and mixes freely. It also assumes that H and a co-reactant's own species don't crowd the precursor's, though in DFT's layers they do. Many windows rest on that, so a note gives rev-vdW-DF2's value with shared crowding where it differs. Each cycle has its own list of steps, whose choice can change a carbon-bearing precursor's growth hundreds of times, and decide whether there is any. A full layer can jam, since a step's products need their whole size in it, which can give a false lack of growth. Growth can be very sensitive to those sizes: making one residue 7% smaller cut one cycle's a hundredfold, and giving fragments that differ only in H their own sizes, in place of one, moved some onsets by over 200 K, in several functionals alike. Growth counts as the film's where it's near its composition, the precursor doesn't go on depositing with its residues, and no one foreign solid stays favoured, with over one atom a nm² of its foreign elements on the face, through all the doses (in unlimited growth, the precursor's) of the last cycle, or of most of the last ones where they swing. One usually is after some dose, so a real film may be impure. Growth doesn't count as self-limited where a longer dose of the precursor, or of a co-reactant with Al or Zn, was found to raise the deposit steeply, to several layers. All four functionals put every checked deposition from a halide, a carbonyl or RuO4 too far uphill, by about half of its enthalpy's mean size, so a lack of growth, or etching, may be false even where they agree. This model missed our pass mark against published processes (70% of each outcome right, and temperatures within 50 K, better than guessing their median and 75% in order). So did an earlier version, whose cases guided its changes. It ran at its own doses, on flat faces, and is fitted to no case, but wasn't built blind to any. Growth counted, self-limited or not, at any temperature that the paper tried, unless one foreign solid stayed favoured. The figures are rev-vdW-DF2's. Its new cases are too few for a pass. Of 6 processes that grew the metal, it grew it in 3, but all of those are just old cases with one more dose. In 6 that grew an oxide or a nitride, it grew no metal, but nothing else either. For 7 precursors, its temperatures of decomposition were a mean 219 K from the published ones (42% of the absolute temperature; +162 K with its sign), or 120 K (23%; +40 K) if their carbon can become graphite, against 85 K for guessing their median. Many of the published ones are only upper bounds, and one is disputed. On the old cases, which are no test of the changes, it grew the metal in 19 of the 24 that did (RPBE in 4, and rev-vdW-DF2 in 2 if every adsorbate crowds every other), and wrongly in 3 of the 11 that didn't. It was off by 78 K (16%; +58 K) in 18 lowest reported temperatures of growth, against 47 K for guessing, and by 267 K (50%; +255 K) in 8 of decomposition, or 126 K (24%; +37 K) with graphite, against 86 K. Temperatures outside 50 to 650 °C count as those ends, and without graphite 9 of the 15 precursors didn't decompose below 650 °C. Most of the processes that grew the metal burn the ligands of Ru, Rh or Ir, and none confirms the model's growth from a chloride, or of a silicide or an aluminide. The model also missed our pass mark on published processes for Co, Cu, Ni, Pt, W and four nitrides, with no silicide or aluminide among them. They were listed beforehand, but the model was then changed after runs on closely related cycles, and a few weren't calculated. In rev-vdW-DF2 it grew the metal in 13 of 15 that did (7 if every adsorbate crowds every other, and 4 in RPBE), though two of those were only a Cu precursor's own decomposition. The count stayed at 13 until more of nitrogen's steps were added, which made it 14, but that came after these results had been seen, so the gain is no test. It grew the metal in just 2 of 12 more that had been set aside as poorer tests. It grew a conducting nitride in 2 of 10 that did, and only from 450 °C. Of 28 that gave an oxide, another nitride or nothing, it wrongly grew the conductor in 11 (4 with that crowding), and nothing in 14. With O₂ or O₃ as the only co-reactant, all 12 processes of Co, Cu, Ni and W really gave oxides, but it gave the metal in 7. It was off by a mean 122 K (23% of the absolute temperature; +89 K with its sign) in 11 lowest reported temperatures of growth, most of all on the nitrides, against 79 K for guessing their median. In 11 temperatures of decomposition, many only bounds and none on Cu or Ni, it was off by 264 K (51%; +264 K), or 135 K (26%; +84 K) with graphite, against 66 K. Those figures count as 650 °C the 2 that didn't grow below that, and the 7 that didn't decompose (1 with graphite)."], "members": [{"member": "C49-TiSi₂(021)", "note": "None up to 923 K in RPBE. Perhaps lower in rev-vdW-DF2, r²SCAN+rVV10 and optB88-vdW. Any metal from the precursor by itself grows at this compound face's rates, though it would soon cover the face, so such growth may be false. The precursor's carbon has no sink in the model's main runs, so any that stays shuts the face, and limits the growth by assumption. A lack of deposition by the precursor alone, or a window's upper end, is therefore no sign that it's stable. In the other limit, if its carbon can also become graphite with no barrier, which may be too easy, the precursor alone first goes on depositing at 175 °C in rev-vdW-DF2. Only bare C atoms and chains become graphite, so any other fragments can jam the face, and delay that by over 100 K.", "rev-vdW-DF2": 323.0, "r²SCAN+rVV10": 323.0, "optB88-vdW": 323.0}, {"member": "C54-TiSi₂(111)", "note": "None up to 923 K in RPBE. With shared crowding, 398 K. Any metal from the precursor by itself grows at this compound face's rates, though it would soon cover the face, so such growth may be false. The precursor's carbon has no sink in the model's main runs, so any that stays shuts the face, and limits the growth by assumption. A lack of deposition by the precursor alone, or a window's upper end, is therefore no sign that it's stable. In the other limit, if its carbon can also become graphite with no barrier, which may be too easy, the precursor alone first goes on depositing at 225 °C in rev-vdW-DF2. Only bare C atoms and chains become graphite, so any other fragments can jam the face, and delay that by over 100 K. Near or below the simulated amounts of N*, DFT's layers rebuild the face or react, so their saturation is unsure, and a real face may go on reacting.", "rev-vdW-DF2": 373.0, "r²SCAN+rVV10": 423.0, "optB88-vdW": 423.0}, {"member": "C54-TiSi₂(131)", "note": "Perhaps lower in rev-vdW-DF2, r²SCAN+rVV10, optB88-vdW and RPBE. Any metal from the precursor by itself grows at this compound face's rates, though it would soon cover the face, so such growth may be false. The precursor's carbon has no sink in the model's main runs, so any that stays shuts the face, and limits the growth by assumption. A lack of deposition by the precursor alone, or a window's upper end, is therefore no sign that it's stable. In the other limit, if its carbon can also become graphite with no barrier, which may be too easy, the precursor alone first goes on depositing at 500 °C in rev-vdW-DF2. Only bare C atoms and chains become graphite, so any other fragments can jam the face, and delay that by over 100 K. Near or below the simulated amounts of N*, DFT's layers rebuild the face or react, so their saturation is unsure, and a real face may go on reacting.", "rev-vdW-DF2": 323.0, "r²SCAN+rVV10": 323.0, "optB88-vdW": 323.0, "RPBE": 323.0}, {"member": "Ti₅Si₃(0001)", "note": "Perhaps lower in rev-vdW-DF2, r²SCAN+rVV10, optB88-vdW and RPBE. Any metal from the precursor by itself grows at this compound face's rates, though it would soon cover the face, so such growth may be false. The precursor's carbon has no sink in the model's main runs, so any that stays shuts the face, and limits the growth by assumption. A lack of deposition by the precursor alone, or a window's upper end, is therefore no sign that it's stable. In the other limit, if its carbon can also become graphite with no barrier, which may be too easy, the precursor alone first goes on depositing at 300 °C in rev-vdW-DF2. Only bare C atoms and chains become graphite, so any other fragments can jam the face, and delay that by over 100 K.", "rev-vdW-DF2": 323.0, "r²SCAN+rVV10": 323.0, "optB88-vdW": 323.0, "RPBE": 323.0}], "agreement": {"all methods but RPBE": {"on_each_member's_sign": {"agree": 4, "disagree": 0}, "on_each_pair's_order": {"agree": 3, "disagree": 0, "too_close_to_tell": 3}}, "all methods": {"on_each_member's_sign": {"agree": 4, "disagree": 0}, "on_each_pair's_order": {"agree": 3, "disagree": 0, "too_close_to_tell": 3}}, "r²SCAN+rVV10 against rev-vdW-DF2": {"on_each_member's_sign": {"agree": 4, "disagree": 0}, "on_each_pair's_order": {"agree": 3, "disagree": 0, "too_close_to_tell": 3}, "mean_difference": 12.5, "mean_absolute_difference_as_percent_of_the_mean_size": 3.7, "mean_absolute_difference_in_changes_between_members_as_percent_of_their_mean_size": null}, "optB88-vdW against rev-vdW-DF2": {"on_each_member's_sign": {"agree": 4, "disagree": 0}, "on_each_pair's_order": {"agree": 3, "disagree": 0, "too_close_to_tell": 3}, "mean_difference": 12.5, "mean_absolute_difference_as_percent_of_the_mean_size": 3.7, "mean_absolute_difference_in_changes_between_members_as_percent_of_their_mean_size": null}, "RPBE against rev-vdW-DF2": {"on_each_member's_sign": {"agree": 2, "disagree": 0}, "on_each_pair's_order": {"agree": 0, "disagree": 0, "too_close_to_tell": 1}, "mean_difference": 0.0, "mean_absolute_difference_as_percent_of_the_mean_size": 0.0, "mean_absolute_difference_in_changes_between_members_as_percent_of_their_mean_size": null}}}, {"quantity": "the lowest temperature at which the precursor by itself goes on depositing if its carbon can also become graphite with no barrier, in K", "methods_and_checks": ["Our own mean-field simulations of thermal ALD on one face of the film, every 25 °C from 50 to 650 °C, with rate constants from plane-wave DFT: rev-vdW-DF2's structures and vibrations, and each functional's single points. Doses are 10 Pa of the precursor for 2 s and 100 Pa of each co-reactant for 10 s. optB88-vdW is close kin to rev-vdW-DF2, and RPBE has no dispersion, which can give a molecule a false barrier to landing. The model has only the film's own surface and buries free carbon only where a quantity says so, so it can miss the decomposition that ends a real window. It assumes that by-products never return, so that an uphill cycle can run, that a dose of Si or B limits itself, and that just one layer of a compound film can react in a cycle, and mixes freely. It also assumes that H and a co-reactant's own species don't crowd the precursor's, though in DFT's layers they do. Many windows rest on that, so a note gives rev-vdW-DF2's value with shared crowding where it differs. Each cycle has its own list of steps, whose choice can change a carbon-bearing precursor's growth hundreds of times, and decide whether there is any. A full layer can jam, since a step's products need their whole size in it, which can give a false lack of growth. Growth can be very sensitive to those sizes: making one residue 7% smaller cut one cycle's a hundredfold, and giving fragments that differ only in H their own sizes, in place of one, moved some onsets by over 200 K, in several functionals alike. Growth counts as the film's where it's near its composition, the precursor doesn't go on depositing with its residues, and no one foreign solid stays favoured, with over one atom a nm² of its foreign elements on the face, through all the doses (in unlimited growth, the precursor's) of the last cycle, or of most of the last ones where they swing. One usually is after some dose, so a real film may be impure. Growth doesn't count as self-limited where a longer dose of the precursor, or of a co-reactant with Al or Zn, was found to raise the deposit steeply, to several layers. All four functionals put every checked deposition from a halide, a carbonyl or RuO4 too far uphill, by about half of its enthalpy's mean size, so a lack of growth, or etching, may be false even where they agree. This model missed our pass mark against published processes (70% of each outcome right, and temperatures within 50 K, better than guessing their median and 75% in order). So did an earlier version, whose cases guided its changes. It ran at its own doses, on flat faces, and is fitted to no case, but wasn't built blind to any. Growth counted, self-limited or not, at any temperature that the paper tried, unless one foreign solid stayed favoured. The figures are rev-vdW-DF2's. Its new cases are too few for a pass. Of 6 processes that grew the metal, it grew it in 3, but all of those are just old cases with one more dose. In 6 that grew an oxide or a nitride, it grew no metal, but nothing else either. For 7 precursors, its temperatures of decomposition were a mean 219 K from the published ones (42% of the absolute temperature; +162 K with its sign), or 120 K (23%; +40 K) if their carbon can become graphite, against 85 K for guessing their median. Many of the published ones are only upper bounds, and one is disputed. On the old cases, which are no test of the changes, it grew the metal in 19 of the 24 that did (RPBE in 4, and rev-vdW-DF2 in 2 if every adsorbate crowds every other), and wrongly in 3 of the 11 that didn't. It was off by 78 K (16%; +58 K) in 18 lowest reported temperatures of growth, against 47 K for guessing, and by 267 K (50%; +255 K) in 8 of decomposition, or 126 K (24%; +37 K) with graphite, against 86 K. Temperatures outside 50 to 650 °C count as those ends, and without graphite 9 of the 15 precursors didn't decompose below 650 °C. Most of the processes that grew the metal burn the ligands of Ru, Rh or Ir, and none confirms the model's growth from a chloride, or of a silicide or an aluminide. The model also missed our pass mark on published processes for Co, Cu, Ni, Pt, W and four nitrides, with no silicide or aluminide among them. They were listed beforehand, but the model was then changed after runs on closely related cycles, and a few weren't calculated. In rev-vdW-DF2 it grew the metal in 13 of 15 that did (7 if every adsorbate crowds every other, and 4 in RPBE), though two of those were only a Cu precursor's own decomposition. The count stayed at 13 until more of nitrogen's steps were added, which made it 14, but that came after these results had been seen, so the gain is no test. It grew the metal in just 2 of 12 more that had been set aside as poorer tests. It grew a conducting nitride in 2 of 10 that did, and only from 450 °C. Of 28 that gave an oxide, another nitride or nothing, it wrongly grew the conductor in 11 (4 with that crowding), and nothing in 14. With O₂ or O₃ as the only co-reactant, all 12 processes of Co, Cu, Ni and W really gave oxides, but it gave the metal in 7. It was off by a mean 122 K (23% of the absolute temperature; +89 K with its sign) in 11 lowest reported temperatures of growth, most of all on the nitrides, against 79 K for guessing their median. In 11 temperatures of decomposition, many only bounds and none on Cu or Ni, it was off by 264 K (51%; +264 K), or 135 K (26%; +84 K) with graphite, against 66 K. Those figures count as 650 °C the 2 that didn't grow below that, and the 7 that didn't decompose (1 with graphite)."], "members": [{"member": "C49-TiSi₂(021)", "note": "No temperature can be given in RPBE. With shared crowding, 798 K. Any metal from the precursor by itself grows at this compound face's rates, though it would soon cover the face, so such growth may be false. The precursor's carbon has no sink in the model's main runs, so any that stays shuts the face, and limits the growth by assumption. A lack of deposition by the precursor alone, or a window's upper end, is therefore no sign that it's stable. In the other limit, if its carbon can also become graphite with no barrier, which may be too easy, the precursor alone first goes on depositing at 175 °C in rev-vdW-DF2. Only bare C atoms and chains become graphite, so any other fragments can jam the face, and delay that by over 100 K.", "rev-vdW-DF2": 448.0, "r²SCAN+rVV10": 548.0, "optB88-vdW": 523.0}, {"member": "C54-TiSi₂(111)", "note": "No temperature can be given in RPBE. Any metal from the precursor by itself grows at this compound face's rates, though it would soon cover the face, so such growth may be false. The precursor's carbon has no sink in the model's main runs, so any that stays shuts the face, and limits the growth by assumption. A lack of deposition by the precursor alone, or a window's upper end, is therefore no sign that it's stable. In the other limit, if its carbon can also become graphite with no barrier, which may be too easy, the precursor alone first goes on depositing at 225 °C in rev-vdW-DF2. Only bare C atoms and chains become graphite, so any other fragments can jam the face, and delay that by over 100 K. Near or below the simulated amounts of N*, DFT's layers rebuild the face or react, so their saturation is unsure, and a real face may go on reacting.", "rev-vdW-DF2": 498.0, "r²SCAN+rVV10": 523.0, "optB88-vdW": 498.0}, {"member": "C54-TiSi₂(131)", "note": "No temperature can be given in RPBE. With shared crowding, 823 K. Any metal from the precursor by itself grows at this compound face's rates, though it would soon cover the face, so such growth may be false. The precursor's carbon has no sink in the model's main runs, so any that stays shuts the face, and limits the growth by assumption. A lack of deposition by the precursor alone, or a window's upper end, is therefore no sign that it's stable. In the other limit, if its carbon can also become graphite with no barrier, which may be too easy, the precursor alone first goes on depositing at 500 °C in rev-vdW-DF2. Only bare C atoms and chains become graphite, so any other fragments can jam the face, and delay that by over 100 K. Near or below the simulated amounts of N*, DFT's layers rebuild the face or react, so their saturation is unsure, and a real face may go on reacting.", "rev-vdW-DF2": 773.0, "r²SCAN+rVV10": 773.0, "optB88-vdW": 823.0}, {"member": "Ti₅Si₃(0001)", "note": "With shared crowding, 598 K. Any metal from the precursor by itself grows at this compound face's rates, though it would soon cover the face, so such growth may be false. The precursor's carbon has no sink in the model's main runs, so any that stays shuts the face, and limits the growth by assumption. A lack of deposition by the precursor alone, or a window's upper end, is therefore no sign that it's stable. In the other limit, if its carbon can also become graphite with no barrier, which may be too easy, the precursor alone first goes on depositing at 300 °C in rev-vdW-DF2. Only bare C atoms and chains become graphite, so any other fragments can jam the face, and delay that by over 100 K.", "rev-vdW-DF2": 573.0, "r²SCAN+rVV10": 623.0, "optB88-vdW": 598.0, "RPBE": 673.0}], "agreement": {"all methods but RPBE": {"on_each_member's_sign": {"agree": 4, "disagree": 0}, "on_each_pair's_order": {"agree": 5, "disagree": 0, "too_close_to_tell": 1}}, "all methods": {"on_each_member's_sign": {"agree": 4, "disagree": 0}, "on_each_pair's_order": {"agree": 5, "disagree": 0, "too_close_to_tell": 1}}, "r²SCAN+rVV10 against rev-vdW-DF2": {"on_each_member's_sign": {"agree": 4, "disagree": 0}, "on_each_pair's_order": {"agree": 5, "disagree": 0, "too_close_to_tell": 1}, "mean_difference": 43.8, "mean_absolute_difference_as_percent_of_the_mean_size": 7.6, "mean_absolute_difference_in_changes_between_members_as_percent_of_their_mean_size": 31.0}, "optB88-vdW against rev-vdW-DF2": {"on_each_member's_sign": {"agree": 4, "disagree": 0}, "on_each_pair's_order": {"agree": 5, "disagree": 0, "too_close_to_tell": 1}, "mean_difference": 37.5, "mean_absolute_difference_as_percent_of_the_mean_size": 6.5, "mean_absolute_difference_in_changes_between_members_as_percent_of_their_mean_size": 23.8}}}, {"quantity": "the width of the film's window of self-limited growth up to 400 °C, in K (25 for each temperature in it)", "methods_and_checks": ["Our own mean-field simulations of thermal ALD on one face of the film, every 25 °C from 50 to 650 °C, with rate constants from plane-wave DFT: rev-vdW-DF2's structures and vibrations, and each functional's single points. Doses are 10 Pa of the precursor for 2 s and 100 Pa of each co-reactant for 10 s. optB88-vdW is close kin to rev-vdW-DF2, and RPBE has no dispersion, which can give a molecule a false barrier to landing. The model has only the film's own surface and buries free carbon only where a quantity says so, so it can miss the decomposition that ends a real window. It assumes that by-products never return, so that an uphill cycle can run, that a dose of Si or B limits itself, and that just one layer of a compound film can react in a cycle, and mixes freely. It also assumes that H and a co-reactant's own species don't crowd the precursor's, though in DFT's layers they do. Many windows rest on that, so a note gives rev-vdW-DF2's value with shared crowding where it differs. Each cycle has its own list of steps, whose choice can change a carbon-bearing precursor's growth hundreds of times, and decide whether there is any. A full layer can jam, since a step's products need their whole size in it, which can give a false lack of growth. Growth can be very sensitive to those sizes: making one residue 7% smaller cut one cycle's a hundredfold, and giving fragments that differ only in H their own sizes, in place of one, moved some onsets by over 200 K, in several functionals alike. Growth counts as the film's where it's near its composition, the precursor doesn't go on depositing with its residues, and no one foreign solid stays favoured, with over one atom a nm² of its foreign elements on the face, through all the doses (in unlimited growth, the precursor's) of the last cycle, or of most of the last ones where they swing. One usually is after some dose, so a real film may be impure. Growth doesn't count as self-limited where a longer dose of the precursor, or of a co-reactant with Al or Zn, was found to raise the deposit steeply, to several layers. All four functionals put every checked deposition from a halide, a carbonyl or RuO4 too far uphill, by about half of its enthalpy's mean size, so a lack of growth, or etching, may be false even where they agree. This model missed our pass mark against published processes (70% of each outcome right, and temperatures within 50 K, better than guessing their median and 75% in order). So did an earlier version, whose cases guided its changes. It ran at its own doses, on flat faces, and is fitted to no case, but wasn't built blind to any. Growth counted, self-limited or not, at any temperature that the paper tried, unless one foreign solid stayed favoured. The figures are rev-vdW-DF2's. Its new cases are too few for a pass. Of 6 processes that grew the metal, it grew it in 3, but all of those are just old cases with one more dose. In 6 that grew an oxide or a nitride, it grew no metal, but nothing else either. For 7 precursors, its temperatures of decomposition were a mean 219 K from the published ones (42% of the absolute temperature; +162 K with its sign), or 120 K (23%; +40 K) if their carbon can become graphite, against 85 K for guessing their median. Many of the published ones are only upper bounds, and one is disputed. On the old cases, which are no test of the changes, it grew the metal in 19 of the 24 that did (RPBE in 4, and rev-vdW-DF2 in 2 if every adsorbate crowds every other), and wrongly in 3 of the 11 that didn't. It was off by 78 K (16%; +58 K) in 18 lowest reported temperatures of growth, against 47 K for guessing, and by 267 K (50%; +255 K) in 8 of decomposition, or 126 K (24%; +37 K) with graphite, against 86 K. Temperatures outside 50 to 650 °C count as those ends, and without graphite 9 of the 15 precursors didn't decompose below 650 °C. Most of the processes that grew the metal burn the ligands of Ru, Rh or Ir, and none confirms the model's growth from a chloride, or of a silicide or an aluminide. The model also missed our pass mark on published processes for Co, Cu, Ni, Pt, W and four nitrides, with no silicide or aluminide among them. They were listed beforehand, but the model was then changed after runs on closely related cycles, and a few weren't calculated. In rev-vdW-DF2 it grew the metal in 13 of 15 that did (7 if every adsorbate crowds every other, and 4 in RPBE), though two of those were only a Cu precursor's own decomposition. The count stayed at 13 until more of nitrogen's steps were added, which made it 14, but that came after these results had been seen, so the gain is no test. It grew the metal in just 2 of 12 more that had been set aside as poorer tests. It grew a conducting nitride in 2 of 10 that did, and only from 450 °C. Of 28 that gave an oxide, another nitride or nothing, it wrongly grew the conductor in 11 (4 with that crowding), and nothing in 14. With O₂ or O₃ as the only co-reactant, all 12 processes of Co, Cu, Ni and W really gave oxides, but it gave the metal in 7. It was off by a mean 122 K (23% of the absolute temperature; +89 K with its sign) in 11 lowest reported temperatures of growth, most of all on the nitrides, against 79 K for guessing their median. In 11 temperatures of decomposition, many only bounds and none on Cu or Ni, it was off by 264 K (51%; +264 K), or 135 K (26%; +84 K) with graphite, against 66 K. Those figures count as 650 °C the 2 that didn't grow below that, and the 7 that didn't decompose (1 with graphite)."], "members": [{"member": "C49-TiSi₂(021)", "note": "Any metal from the precursor by itself grows at this compound face's rates, though it would soon cover the face, so such growth may be false. The precursor's carbon has no sink in the model's main runs, so any that stays shuts the face, and limits the growth by assumption. A lack of deposition by the precursor alone, or a window's upper end, is therefore no sign that it's stable. In the other limit, if its carbon can also become graphite with no barrier, which may be too easy, the precursor alone first goes on depositing at 175 °C in rev-vdW-DF2. Only bare C atoms and chains become graphite, so any other fragments can jam the face, and delay that by over 100 K. ", "rev-vdW-DF2": 0.0, "r²SCAN+rVV10": 0.0, "optB88-vdW": 0.0, "RPBE": 0.0}, {"member": "C54-TiSi₂(111)", "note": "Any metal from the precursor by itself grows at this compound face's rates, though it would soon cover the face, so such growth may be false. The precursor's carbon has no sink in the model's main runs, so any that stays shuts the face, and limits the growth by assumption. A lack of deposition by the precursor alone, or a window's upper end, is therefore no sign that it's stable. In the other limit, if its carbon can also become graphite with no barrier, which may be too easy, the precursor alone first goes on depositing at 225 °C in rev-vdW-DF2. Only bare C atoms and chains become graphite, so any other fragments can jam the face, and delay that by over 100 K. Near or below the simulated amounts of N* and Si*, DFT's layers rebuild the face or react, so their saturation is unsure, and a real face may go on reacting.", "rev-vdW-DF2": 0.0, "r²SCAN+rVV10": 0.0, "optB88-vdW": 0.0, "RPBE": 0.0}, {"member": "C54-TiSi₂(131)", "note": "Any metal from the precursor by itself grows at this compound face's rates, though it would soon cover the face, so such growth may be false. The precursor's carbon has no sink in the model's main runs, so any that stays shuts the face, and limits the growth by assumption. A lack of deposition by the precursor alone, or a window's upper end, is therefore no sign that it's stable. In the other limit, if its carbon can also become graphite with no barrier, which may be too easy, the precursor alone first goes on depositing at 500 °C in rev-vdW-DF2. Only bare C atoms and chains become graphite, so any other fragments can jam the face, and delay that by over 100 K. Near or below the simulated amounts of N* and Si*, DFT's layers rebuild the face or react, so their saturation is unsure, and a real face may go on reacting.", "rev-vdW-DF2": 0.0, "r²SCAN+rVV10": 0.0, "optB88-vdW": 0.0, "RPBE": 0.0}, {"member": "Ti₅Si₃(0001)", "note": "With shared crowding, 50 K. Any metal from the precursor by itself grows at this compound face's rates, though it would soon cover the face, so such growth may be false. The precursor's carbon has no sink in the model's main runs, so any that stays shuts the face, and limits the growth by assumption. A lack of deposition by the precursor alone, or a window's upper end, is therefore no sign that it's stable. In the other limit, if its carbon can also become graphite with no barrier, which may be too easy, the precursor alone first goes on depositing at 300 °C in rev-vdW-DF2. Only bare C atoms and chains become graphite, so any other fragments can jam the face, and delay that by over 100 K. At 275 °C in r²SCAN+rVV10 the cycles don't settle, but swing, and their mean is given. Such swings need the model's uniform layer, and may not be real.", "rev-vdW-DF2": 0.0, "r²SCAN+rVV10": 0.0, "optB88-vdW": 0.0}]}]}